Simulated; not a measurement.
{"subject": "Diffusion of Pt along the Σ11 (113)[1-10] symmetric tilt boundary of Ir (fcc)", "series": ["Solutes and the host's own atoms diffusing along the Σ11 (113)[1-10] symmetric tilt boundary of Ir (fcc), in which the moving element changes", "Diffusion of Pt along grain boundaries of Ir (fcc), in which the boundary changes", "Diffusion of Pt along the Σ11 (113)[1-10] symmetric tilt boundary of metals, in which the host changes"], "method": "Plane-wave PAW r²SCAN, at a cutoff of 570 eV, with no spin–orbit coupling, zero-point energy, tunnelling or entropy. The periodic cell has 154 sites and one defect, 9.0 Å from its images. Its size is fixed, as are the atoms at its second boundary, 12.9 Å away. The perfect crystal's cell has 108 sites, and meshes that are about as dense. A learned potential proposed the defect's forms and the hops between them, some of several atoms at once, within about 4.5 Å of the boundary. An optimiser of ours then relaxed on r²SCAN's forces the forms that might be lowest, and the forms and saddles of the lowest routes, aiming at 0.03 eV/Å, on 4 k-points and with a Gaussian smearing of 0.25 eV. Those runs had no spin. It passed by those of the host's hops that the potential, corrected by the case's DFT results, put about 0.3 eV or more under their route's top. Hops in which atoms pass from site to site in a ring round the cell were left out. Each relaxed hop was traced from end to end, in steps that move no atom by more than about 1 Å, so a short one may have no points but its ends and its top. No frequencies were calculated. Each energy is a single point on 28 k-points, with a search for lower electronic states, extrapolated from a smearing of 0.15 eV. There the program solves a few k-points and interpolates to the rest, and the search's trials take a coarser mesh. The other methods are such single points on r²SCAN's deciding structures, on 28 k-points, scaled to their own volume of Ir: PBEsol (330 eV, lengths × 0.9959) and RPBE (330 eV, lengths × 1.011). Lengths, charges and moments are r²SCAN's. A route is a chain of hops that carries Pt on without end, at least partly along the named direction, and its migration barrier is its highest point over that defect's lowest form. A guest and its vacancy or extra atom travel together, within about half the cell's width, so routes on which they part are left out. Each activation energy counts from the lowest state in its own cell, so where the boundary binds the mover it can have a higher one than the crystal and still carry more. An activation energy adds the cost of forming that defect from the lowest state of Pt in the same cell, with the host's atoms taken from or given to the perfect crystal.", "known_errors": "In random cases without a gap, a second search, twice as hard and on another potential, changed the easiest direction's value by 0.03 eV on average (2% of the mean value), and by over 0.1 eV in 4 of 32, and the other direction's by 0.02 eV on average (1% of the mean value), and by over 0.1 eV in 3 of 32. In tests, mostly of metals' grain boundaries, a new search in a cell of about twice the area changed the easiest direction's value by 0.15 eV on average (8% of the mean value), and by over 0.1 eV in 7 of 12, and the other direction's by 0.13 eV on average (6% of the mean value), and by over 0.1 eV in 3 of 11. One ordered boundary or interface at 0 K isn't a real one, which is more disordered and has many routes.", "lab_check": "This sort missed its lab check, of activation energies in metals. Differences between guests in one metal were off by 0.41 eV, or 148% of their measured size. Differences between metals' self-diffusion were off by 0.50 eV, or 54% of their measured size. Most guests' measurements are of the triple product, which includes segregation, and were compared with the route's top over the guest in the perfect crystal. The median of three of our higher-energy boundaries stood for a polycrystal. Each was taken in its easiest direction, though a real polycrystal needs the harder ones too.", "clean_boundary": {"method": "r²SCAN", "crystal": "fcc", "sigma": 11, "disorientation_deg": 50.48, "energy_J_m2": 0.605, "excess_volume_A": 0.13, "work_of_separation_J_m2": 5.66, "roomiest_hole_radius_A": 2.08, "roomiest_hole_radius_in_the_bulk_A": 1.92, "repeat_in_coincidence_cells": 1, "found_by": "A search of 2,755 trials on interatomic potentials, ranked by the learned PET-MAD, varied the grains' slide, the boundary's number of atoms and its repeat, at the crystal's composition. r²SCAN relaxed the lowest candidates, and this is the lowest of those that ended soundly, or the simplest that ties with it."}, "in_the_perfect_crystal": [{"defect": "Pt on a site", "searched": {"PET-MAD": {"starts": 5, "forms": 1}, "r²SCAN": {"forms": 1}}, "forms": [{"form": "A", "Pt": {"neighbours_A": {"Ir": [2.74, 2.74, 2.74, 2.74, 2.74, 2.74, 2.74, 2.74, 2.74, 2.74, 2.74, 2.74]}, "next_atom_beyond_those_A": 3.84, "Voronoi_volume_A3": 14.5, "from_the_nearest_Ir_site_A": 0.0, "Bader_charge_e": -0.17}, "over_the_lowest_form_eV": {"r²SCAN": 0.0}}], "lowest_form_over_the_lowest_state_of_Pt_here_eV": {"r²SCAN": 0.0, "PBEsol": 0.0, "RPBE": 0.0}}, {"defect": "Pt in place of Ir, with one Ir vacancy", "searched": {"PET-MAD": {"starts": 20, "forms": 4, "paths": 9}, "r²SCAN": {"forms": 3, "paths": 2, "further_tops_looked_at": 2}}, "forms": [{"form": "A", "Pt": {"neighbours_A": {"Ir": [2.69, 2.69, 2.69, 2.69, 2.72, 2.72, 2.77, 2.77, 2.77, 2.77, 2.83]}, "next_atom_beyond_those_A": 3.75, "Voronoi_volume_A3": 15.7, "from_the_nearest_Ir_site_A": 0.08, "Bader_charge_e": -0.16}, "emptiest_Ir_site_before_it_was_emptied": {"neighbours_A": {"Ir": [2.72, 2.72, 2.72, 2.72, 2.72, 2.72, 2.72, 2.72, 2.72, 2.72, 2.72, 2.72]}, "next_atom_beyond_those_A": 3.84, "Voronoi_volume_A3": 14.2}, "nearest_atom_to_that_site_now_A": 2.63, "Pt_to_that_A": 2.63, "over_the_lowest_form_eV": {"r²SCAN": 0.0}}, {"form": "B", "Pt": {"neighbours_A": {"Ir": [2.74, 2.74, 2.74, 2.74, 2.74, 2.74, 2.74, 2.74, 2.75, 2.75, 2.75, 2.75]}, "next_atom_beyond_those_A": 3.84, "Voronoi_volume_A3": 14.6, "from_the_nearest_Ir_site_A": 0.01, "Bader_charge_e": -0.18}, "emptiest_Ir_site_before_it_was_emptied": {"neighbours_A": {"Ir": [2.72, 2.72, 2.72, 2.72, 2.72, 2.72, 2.72, 2.72, 2.72, 2.72, 2.72, 2.72]}, "next_atom_beyond_those_A": 3.84, "Voronoi_volume_A3": 14.2}, "nearest_atom_to_that_site_now_A": 2.66, "Pt_to_that_A": 4.7, "over_the_lowest_form_eV": {"r²SCAN": 0.12}}], "lowest_form_over_the_lowest_state_of_Pt_here_eV": {"r²SCAN": 1.5, "PBEsol": 1.74, "RPBE": 1.42}, "main_hops": [{"hop": 1, "between_forms": ["A", "A"], "atoms_that_move_A": [["Pt", 2.55]], "Pt_at_the_top": {"neighbours_A": {"Ir": [2.51, 2.51, 2.51, 2.51, 2.94, 2.94, 2.94, 2.94]}, "next_atom_beyond_those_A": 3.59, "Voronoi_volume_A3": 18.0, "Bader_charge_e": -0.09}, "top_over_its_two_ends_eV": {"r²SCAN": [2.07, 2.07]}, "top_over_the_lowest_form_eV": {"r²SCAN": 2.07}}, {"hop": 2, "between_forms": ["A", "B"], "atoms_that_move_A": [["Ir", 2.62]], "Ir_at_the_top": {"neighbours_A": {"Ir": [2.49, 2.49, 2.49, 2.49, 2.9, 2.9, 2.91, 2.92]}, "next_atom_beyond_those_A": 3.54, "Voronoi_volume_A3": 17.7, "Bader_charge_e": 0.09}, "top_over_its_two_ends_eV": {"r²SCAN": [2.66, 2.54]}, "top_over_the_lowest_form_eV": {"r²SCAN": 2.66}}], "lowest_route_in_any_direction": {"hops_in_a_repeat": 7, "repeat_A": 2.72, "highest_hop": 2, "migration_barrier_eV": {"r²SCAN": 2.66, "PBEsol": 2.79, "RPBE": 2.49}}}, {"defect": "Pt as an interstitial, or on a site beside an interstitial Ir atom", "not_calculated": "The learned potential put this defect's forms, and any routes that it found, over 1 eV above another's."}], "at_the_boundary": [{"defect": "Pt on a site", "searched": {"PET-MAD": {"starts": 20, "forms": 4}, "r²SCAN": {"forms": 4}}, "forms": [{"form": "A", "Pt": {"height_A": 0.0, "neighbours_A": {"Ir": [2.74, 2.74, 2.76, 2.76, 2.76, 2.77, 2.78, 2.79, 2.8, 2.8, 2.8, 2.8]}, "next_atom_beyond_those_A": 3.87, "Voronoi_volume_A3": 15.4, "from_the_nearest_Ir_site_A": 0.03, "Bader_charge_e": -0.18}, "over_the_lowest_form_eV": {"r²SCAN": 0.0}}, {"form": "B", "Pt": {"height_A": 1.27, "neighbours_A": {"Ir": [2.59, 2.7, 2.7, 2.72, 2.72, 2.72, 2.73, 2.73, 2.78, 2.78, 2.81]}, "next_atom_beyond_those_A": 3.73, "Voronoi_volume_A3": 15.0, "from_the_nearest_Ir_site_A": 0.02, "Bader_charge_e": -0.17}, "over_the_lowest_form_eV": {"r²SCAN": 0.07}}], "lowest_form_over_the_lowest_state_of_Pt_here_eV": {"r²SCAN": 0.0, "PBEsol": 0.0, "RPBE": 0.0}}, {"defect": "Pt in place of Ir, with one Ir vacancy", "searched": {"PET-MAD": {"starts": 103, "forms": 86, "paths": 344}, "r²SCAN": {"forms": 11, "paths": 9, "further_tops_looked_at": 4}}, "forms": [{"form": "A", "Pt": {"height_A": 1.1, "neighbours_A": {"Ir": [2.71, 2.72, 2.72, 2.72, 2.72, 2.72, 2.73, 2.77, 2.84, 2.84]}, "next_atom_beyond_those_A": 3.6, "Voronoi_volume_A3": 17.3, "from_the_nearest_Ir_site_A": 0.2, "Bader_charge_e": -0.12}, "emptiest_Ir_site_before_it_was_emptied": {"height_A": 1.29, "neighbours_A": {"Ir": [2.58, 2.67, 2.67, 2.67, 2.67, 2.68, 2.72, 2.72, 2.76, 2.76, 2.8]}, "next_atom_beyond_those_A": 3.75, "Voronoi_volume_A3": 14.6}, "nearest_atom_to_that_site_now_A": 2.39, "Pt_to_that_A": 2.39, "over_the_lowest_form_eV": {"r²SCAN": 0.0}}, {"form": "B", "Pt": {"height_A": 0.03, "neighbours_A": {"Ir": [2.71, 2.72, 2.72, 2.73, 2.73, 2.76, 2.76, 2.83, 2.83, 2.84, 2.84]}, "next_atom_beyond_those_A": 3.81, "Voronoi_volume_A3": 16.4, "from_the_nearest_Ir_site_A": 0.09, "Bader_charge_e": -0.18}, "emptiest_Ir_site_before_it_was_emptied": {"height_A": 1.29, "neighbours_A": {"Ir": [2.58, 2.67, 2.67, 2.67, 2.67, 2.68, 2.72, 2.72, 2.76, 2.76, 2.8]}, "next_atom_beyond_those_A": 3.75, "Voronoi_volume_A3": 14.6}, "nearest_atom_to_that_site_now_A": 2.53, "Pt_to_that_A": 2.71, "over_the_lowest_form_eV": {"r²SCAN": 0.08}}, {"form": "C", "Pt": {"height_A": 0.04, "neighbours_A": {"Ir": [2.72, 2.72, 2.72, 2.75, 2.75, 2.75, 2.76, 2.77, 2.79, 2.8, 2.85]}, "next_atom_beyond_those_A": 3.83, "Voronoi_volume_A3": 16.1, "from_the_nearest_Ir_site_A": 0.05, "Bader_charge_e": -0.18}, "emptiest_Ir_site_before_it_was_emptied": {"height_A": 1.29, "neighbours_A": {"Ir": [2.58, 2.67, 2.67, 2.67, 2.67, 2.68, 2.72, 2.72, 2.76, 2.76, 2.8]}, "next_atom_beyond_those_A": 3.75, "Voronoi_volume_A3": 14.6}, "nearest_atom_to_that_site_now_A": 2.52, "Pt_to_that_A": 2.72, "over_the_lowest_form_eV": {"r²SCAN": 0.09}}, {"form": "D", "Pt": {"height_A": 1.29, "neighbours_A": {"Ir": [2.58, 2.66, 2.67, 2.69, 2.72, 2.72, 2.73, 2.79, 2.8, 2.8]}, "next_atom_beyond_those_A": 3.64, "Voronoi_volume_A3": 16.2, "from_the_nearest_Ir_site_A": 0.06, "Bader_charge_e": -0.16}, "emptiest_Ir_site_before_it_was_emptied": {"height_A": 1.29, "neighbours_A": {"Ir": [2.58, 2.67, 2.67, 2.67, 2.67, 2.68, 2.72, 2.72, 2.76, 2.76, 2.8]}, "next_atom_beyond_those_A": 3.75, "Voronoi_volume_A3": 14.6}, "nearest_atom_to_that_site_now_A": 2.5, "Pt_to_that_A": 2.65, "over_the_lowest_form_eV": {"r²SCAN": 0.14}}, {"form": "E", "Pt": {"height_A": 1.25, "neighbours_A": {"Ir": [2.58, 2.7, 2.71, 2.71, 2.72, 2.72, 2.73, 2.75, 2.75, 2.77, 2.8]}, "next_atom_beyond_those_A": 3.73, "Voronoi_volume_A3": 14.9, "from_the_nearest_Ir_site_A": 0.04, "Bader_charge_e": -0.18}, "emptiest_Ir_site_before_it_was_emptied": {"height_A": 1.29, "neighbours_A": {"Ir": [2.58, 2.67, 2.67, 2.67, 2.67, 2.68, 2.72, 2.72, 2.76, 2.76, 2.8]}, "next_atom_beyond_those_A": 3.75, "Voronoi_volume_A3": 14.6}, "nearest_atom_to_that_site_now_A": 2.5, "Pt_to_that_A": 3.72, "over_the_lowest_form_eV": {"r²SCAN": 0.28}}, {"form": "F", "Pt": {"height_A": 1.24, "neighbours_A": {"Ir": [2.55, 2.68, 2.69, 2.69, 2.71, 2.73, 2.73, 2.76, 2.77, 2.82]}, "next_atom_beyond_those_A": 3.66, "Voronoi_volume_A3": 16.0, "from_the_nearest_Ir_site_A": 0.07, "Bader_charge_e": -0.17}, "emptiest_Ir_site_before_it_was_emptied": {"height_A": 0.0, "neighbours_A": {"Ir": [2.72, 2.72, 2.74, 2.74, 2.74, 2.74, 2.76, 2.76, 2.76, 2.76, 2.8, 2.8]}, "next_atom_beyond_those_A": 3.9, "Voronoi_volume_A3": 15.0}, "nearest_atom_to_that_site_now_A": 2.69, "Pt_to_that_A": 2.69, "over_the_lowest_form_eV": {"r²SCAN": 0.37}}, {"form": "G", "Pt": {"height_A": 1.27, "neighbours_A": {"Ir": [2.59, 2.71, 2.71, 2.71, 2.71, 2.71, 2.75, 2.75, 2.77, 2.77, 2.81]}, "next_atom_beyond_those_A": 3.74, "Voronoi_volume_A3": 15.0, "from_the_nearest_Ir_site_A": 0.02, "Bader_charge_e": -0.17}, "emptiest_Ir_site_before_it_was_emptied": {"height_A": 0.0, "neighbours_A": {"Ir": [2.72, 2.72, 2.74, 2.74, 2.74, 2.74, 2.76, 2.76, 2.76, 2.76, 2.8, 2.8]}, "next_atom_beyond_those_A": 3.9, "Voronoi_volume_A3": 15.0}, "nearest_atom_to_that_site_now_A": 2.7, "Pt_to_that_A": 4.73, "over_the_lowest_form_eV": {"r²SCAN": 0.45}}], "lowest_form_over_the_lowest_state_of_Pt_here_eV": {"r²SCAN": 1.27, "PBEsol": 1.5, "RPBE": 1.2}, "main_hops": [{"hop": 1, "between_forms": ["D", "D"], "atoms_that_move_A": [["Pt", 2.59]], "Pt_at_the_top": {"height_A": 1.06, "neighbours_A": {"Ir": [2.5, 2.56, 2.58, 2.61, 2.74, 2.8, 2.94, 3.09]}, "next_atom_beyond_those_A": 3.29, "Voronoi_volume_A3": 17.7, "Bader_charge_e": -0.12}, "top_over_its_two_ends_eV": {"r²SCAN": [0.75, 0.75]}, "top_over_the_lowest_form_eV": {"r²SCAN": 0.89}}, {"hop": 2, "between_forms": ["E", "D"], "atoms_that_move_A": [["Ir", 2.42]], "Ir_at_the_top": {"height_A": 0.05, "neighbours_A": {"Ir": [2.5, 2.56, 2.58, 2.83, 2.87, 2.98], "Pt": [2.92]}, "next_atom_beyond_those_A": 3.29, "Voronoi_volume_A3": 18.6, "Bader_charge_e": 0.12}, "top_over_its_two_ends_eV": {"r²SCAN": [1.08, 1.22]}, "top_over_the_lowest_form_eV": {"r²SCAN": 1.36}}, {"hop": 3, "between_forms": ["A", "E"], "atoms_that_move_A": [["Ir", 2.67]], "Ir_at_the_top": {"height_A": 1.05, "neighbours_A": {"Ir": [2.48, 2.57, 2.58, 2.72, 2.74, 2.9, 3.05], "Pt": [2.55]}, "next_atom_beyond_those_A": 3.3, "Voronoi_volume_A3": 17.4, "Bader_charge_e": 0.07}, "top_over_its_two_ends_eV": {"r²SCAN": [1.37, 1.09]}, "top_over_the_lowest_form_eV": {"r²SCAN": 1.37}}, {"hop": 4, "between_forms": ["C", "F"], "atoms_that_move_A": [["Pt", 2.65]], "Pt_at_the_top": {"height_A": 0.78, "neighbours_A": {"Ir": [2.44, 2.45, 2.49, 2.62, 2.81, 2.92, 2.93]}, "next_atom_beyond_those_A": 3.35, "Voronoi_volume_A3": 18.4, "Bader_charge_e": -0.11}, "top_over_its_two_ends_eV": {"r²SCAN": [1.93, 1.65]}, "top_over_the_lowest_form_eV": {"r²SCAN": 2.02}}, {"hop": 5, "between_forms": ["C", "one that isn't listed"], "atoms_that_move_A": [["Ir", 2.74]], "Ir_at_the_top": {"height_A": 0.78, "neighbours_A": {"Ir": [2.4, 2.43, 2.48, 2.78, 2.86, 2.86], "Pt": [2.64]}, "next_atom_beyond_those_A": 3.36, "Voronoi_volume_A3": 18.1, "Bader_charge_e": 0.08}, "top_over_the_lowest_form_eV": {"r²SCAN": 2.37}}, {"hop": 6, "between_forms": ["one that isn't listed", "D"], "atoms_that_move_A": [["Ir", 2.76]], "Ir_at_the_top": {"height_A": 0.72, "neighbours_A": {"Ir": [2.38, 2.48, 2.49]}, "next_atom_beyond_those_A": 2.79, "Voronoi_volume_A3": 18.6, "Bader_charge_e": 0.12}, "top_over_the_lowest_form_eV": {"r²SCAN": 2.44}}, {"hop": 7, "between_forms": ["G", "D"], "atoms_that_move_A": [["Ir", 2.69]], "Ir_at_the_top": {"height_A": 0.77, "neighbours_A": {"Ir": [2.42, 2.42, 2.46, 2.63, 2.79, 2.87, 2.87]}, "next_atom_beyond_those_A": 3.38, "Voronoi_volume_A3": 18.1, "Bader_charge_e": 0.07}, "top_over_its_two_ends_eV": {"r²SCAN": [1.99, 2.3]}, "top_over_the_lowest_form_eV": {"r²SCAN": 2.44}}], "lowest_route_along_[1-10]": {"hops_in_a_repeat": 5, "repeat_A": {"[1-10]": 2.72, "[33-2]": 0.0}, "highest_hop": 3, "migration_barrier_eV": {"r²SCAN": 1.37, "PBEsol": 1.39, "RPBE": 1.28}}, "lowest_route_along_[33-2]": {"hops_in_a_repeat": 9, "repeat_A": {"[1-10]": 1.36, "[33-2]": 4.51}, "highest_hop": 7, "migration_barrier_eV": {"r²SCAN": 2.44, "PBEsol": 2.58, "RPBE": 2.26}}}, {"defect": "Pt as an interstitial, or on a site beside an interstitial Ir atom", "not_calculated": "The learned potential put this defect's forms, and any routes that it found, over 1 eV above another's."}], "result": {"in the perfect crystal": {"carried_in_r²SCAN_by": "Pt in place of Ir, with one Ir vacancy", "activation_energy_eV": {"r²SCAN": 4.16, "PBEsol": 4.53, "RPBE": 3.91}}, "along [1-10]": {"carried_in_r²SCAN_by": "Pt in place of Ir, with one Ir vacancy", "activation_energy_eV": {"r²SCAN": 2.64, "PBEsol": 2.89, "RPBE": 2.47}}, "along [33-2]": {"carried_in_r²SCAN_by": "Pt in place of Ir, with one Ir vacancy", "activation_energy_eV": {"r²SCAN": 3.72, "PBEsol": 4.08, "RPBE": 3.46}}, "segregation_energy_eV_negative_if_bound": {"r²SCAN": -0.18, "PBEsol": -0.18, "RPBE": -0.17}, "easiest_top_over_the_lowest_state_in_the_perfect_crystal_eV": {"r²SCAN": 2.46, "PBEsol": 2.72, "RPBE": 2.3}, "easiest_direction_less_the_perfect_crystal_eV": {"r²SCAN": -1.52, "PBEsol": -1.64, "RPBE": -1.43}, "agreement": "The methods agree on the sign. In r²SCAN, PBEsol and RPBE the activation energy is lower along the boundary. They span 0.21 eV, or 13% of the largest.", "with_the_segregation_energy_counted": {"about": "That difference plus the segregation energy is the change in the activation energy of the flux of Pt, while it's dilute and in equilibrium with the perfect crystal. A strongly bound one soon fills its sites, and then gains less.", "easiest_direction_less_the_perfect_crystal_eV": {"r²SCAN": -1.69, "PBEsol": -1.82, "RPBE": -1.61}, "agreement": "The methods agree on the sign. In r²SCAN, PBEsol and RPBE that flux has a lower activation energy along the boundary. They span 0.21 eV, or 12% of the largest."}, "log10_rates": {"about": "The common logarithm of (kT/h) exp(−E/kT), per second, with that activation energy as E. The prefactor is assumed, and entropies and correlation are left out, so it may be off by a few powers of ten.", "at_100_C": {"easiest direction": {"r²SCAN": -22.8, "PBEsol": -26.1, "RPBE": -20.5, "spread": 5.6}, "perfect crystal": {"r²SCAN": -43.3, "PBEsol": -48.3, "RPBE": -39.9, "spread": 8.4}}, "at_400_C": {"easiest direction": {"r²SCAN": -6.6, "PBEsol": -8.5, "RPBE": -5.3, "spread": 3.2}, "perfect crystal": {"r²SCAN": -18.0, "PBEsol": -20.8, "RPBE": -16.1, "spread": 4.7}}}}, "structures": {"of": "Pt in place of Ir, with one Ir vacancy, at the boundary, relaxed in r²SCAN", "cell_A": [[9.5158, -4.5086, 0.0], [0.0, 9.0173, 0.0], [0.0, 0.0, 25.7641]], "boundary_at_z_A": 12.88, "symbols": "Ir Ir Ir Ir Ir Ir Ir Ir Ir Ir Ir Ir Ir Ir Ir Ir Ir Ir Ir Ir Ir Ir Ir Ir Ir Ir Ir Ir Ir Ir Ir Ir Ir Ir Ir Ir Ir Ir Ir Ir Ir Ir Ir Ir Ir Ir Ir Ir Ir Ir Ir Ir Ir Ir Ir Ir Ir Ir Ir Ir Ir Ir Ir Ir Ir Ir Ir Ir Ir Ir Ir Ir Ir Ir Ir Ir Ir Ir Ir Ir Ir Ir Ir Ir Ir Ir Ir Ir Ir Ir Ir Ir Ir Ir Ir Ir Ir Ir Ir Ir Ir Ir Ir Ir Ir Ir Ir Ir Ir Ir Ir Ir Ir Ir Ir Ir Ir Ir Ir Ir Ir Ir Ir Ir Ir Ir Ir Ir Ir Ir Ir Ir Ir Ir Ir Ir Ir Ir Ir Ir Ir Ir Ir Ir Ir Ir Ir Ir Ir Ir Ir Ir Pt", "lowest_form_A": [[0.68, 2.23, 0.0], [2.04, 0.2, 1.29], [2.04, 0.2, 24.47], [2.04, 6.74, 0.0], [3.4, 4.71, 1.29], [3.4, 4.71, 24.47], [3.4, 2.23, 0.0], [4.76, 0.2, 1.29], [4.76, 0.2, 24.47], [4.76, 6.74, 0.0], [6.12, 4.71, 1.29], [6.12, 4.71, 24.47], [6.12, 2.23, 0.0], [7.48, 0.2, 1.29], [7.48, 0.2, 24.47], [7.48, 6.74, 0.0], [8.84, 4.71, 1.29], [8.84, 4.71, 24.47], [8.84, 2.23, 0.0], [10.2, 0.2, 1.29], [10.2, 0.2, 24.47], [2.04, 2.67, 2.35], [0.68, 0.62, 3.56], [3.4, 3.07, 4.7], [2.04, 1.02, 5.87], [2.04, 3.48, 7.03], [0.69, 1.43, 8.2], [3.4, 3.88, 9.33], [2.04, 1.85, 10.57], [3.4, 2.28, 12.91], [2.04, 1.87, 15.21], [3.38, 3.89, 16.4], [0.69, 1.44, 17.57], [2.04, 3.48, 18.73], [2.04, 1.02, 19.89], [3.4, 3.07, 21.07], [0.68, 0.62, 22.2], [2.04, 2.67, 23.42], [3.4, 7.18, 2.35], [2.04, 5.13, 3.56], [4.76, 7.58, 4.7], [3.4, 5.53, 5.87], [3.4, 7.99, 7.02], [2.04, 5.94, 8.21], [4.76, 8.39, 9.34], [3.4, 6.36, 10.55], [3.41, 8.81, 11.6], [4.75, 6.76, 12.9], [3.41, 8.82, 14.17], [3.38, 6.32, 15.2], [4.75, 8.39, 16.43], [2.04, 5.95, 17.53], [3.4, 7.98, 18.74], [3.4, 5.53, 19.89], [4.76, 7.58, 21.06], [2.04, 5.12, 22.2], [3.4, 7.18, 23.42], [4.76, 2.67, 2.35], [3.4, 0.62, 3.56], [6.11, 3.07, 4.71], [4.76, 1.02, 5.87], [4.75, 3.48, 7.04], [3.4, 1.43, 8.2], [6.12, 3.89, 9.34], [4.75, 1.84, 10.55], [4.76, 4.3, 11.62], [6.12, 2.27, 12.88], [4.74, 4.3, 14.18], [4.74, 1.86, 15.22], [6.11, 3.89, 16.43], [3.39, 1.44, 17.57], [4.76, 3.48, 18.73], [4.76, 1.02, 19.9], [6.11, 3.07, 21.05], [3.4, 0.62, 22.2], [4.76, 2.67, 23.42], [6.12, 7.18, 2.34], [4.76, 5.13, 3.56], [7.48, 7.58, 4.71], [6.12, 5.53, 5.87], [6.12, 7.99, 7.02], [4.76, 5.94, 8.2], [7.48, 8.4, 9.34], [6.12, 6.34, 10.55], [6.12, 8.81, 11.6], [7.48, 6.78, 12.88], [6.12, 8.81, 14.18], [6.12, 6.34, 15.22], [7.49, 8.4, 16.43], [4.76, 5.94, 17.56], [6.12, 7.99, 18.74], [6.12, 5.53, 19.89], [7.49, 7.58, 21.05], [4.76, 5.13, 22.2], [6.12, 7.18, 23.42], [7.48, 2.67, 2.34], [6.12, 0.62, 3.56], [8.84, 3.07, 4.7], [7.48, 1.02, 5.87], [7.48, 3.48, 7.02], [6.12, 1.43, 8.2], [8.84, 3.88, 9.34], [7.47, 1.83, 10.55], [7.48, 4.3, 11.6], [8.85, 2.25, 12.9], [7.48, 4.3, 14.18], [7.48, 1.83, 15.22], [8.85, 3.88, 16.43], [6.11, 1.42, 17.56], [7.48, 3.48, 18.74], [7.48, 1.02, 19.89], [8.84, 3.07, 21.06], [6.12, 0.62, 22.2], [7.48, 2.67, 23.41], [8.84, 7.18, 2.35], [7.48, 5.13, 3.56], [10.2, 7.58, 4.7], [8.84, 5.53, 5.87], [8.84, 7.99, 7.04], [7.48, 5.94, 8.2], [10.2, 8.4, 9.33], [8.84, 6.35, 10.55], [8.84, 8.81, 11.62], [10.21, 6.78, 12.91], [8.86, 8.81, 14.18], [8.86, 6.37, 15.22], [10.22, 8.4, 16.41], [7.49, 5.93, 17.56], [8.84, 7.99, 18.73], [8.84, 5.53, 19.9], [10.2, 7.58, 21.07], [7.48, 5.13, 22.2], [8.84, 7.18, 23.42], [10.2, 2.67, 2.35], [8.84, 0.62, 3.56], [11.56, 3.07, 4.7], [10.2, 1.02, 5.87], [10.2, 3.48, 7.02], [8.84, 1.44, 8.2], [11.56, 3.89, 9.34], [10.19, 1.85, 10.55], [10.19, 4.31, 11.6], [11.56, 2.31, 12.89], [10.19, 4.31, 14.17], [10.22, 1.81, 15.2], [11.56, 3.89, 16.42], [8.84, 1.43, 17.56], [10.2, 3.48, 18.74], [10.2, 1.02, 19.89], [11.56, 3.07, 21.06], [8.84, 0.62, 22.2], [10.2, 2.67, 23.42], [2.04, 4.34, 11.78]], "top_of_the_easiest_route_A": [[0.68, 2.23, 0.0], [2.04, 0.2, 1.29], [2.04, 0.2, 24.47], [2.04, 6.74, 0.0], [3.4, 4.71, 1.29], [3.4, 4.71, 24.47], [3.4, 2.23, 0.0], [4.76, 0.2, 1.29], [4.76, 0.2, 24.47], [4.76, 6.74, 0.0], [6.12, 4.71, 1.29], [6.12, 4.71, 24.47], [6.12, 2.23, 0.0], [7.48, 0.2, 1.29], [7.48, 0.2, 24.47], [7.48, 6.74, 0.0], [8.84, 4.71, 1.29], [8.84, 4.71, 24.47], [8.84, 2.23, 0.0], [10.2, 0.2, 1.29], [10.2, 0.2, 24.47], [2.04, 2.66, 2.35], [0.67, 0.61, 3.56], [3.39, 3.06, 4.7], [2.03, 1.01, 5.87], [2.03, 3.46, 7.04], [0.66, 1.4, 8.19], [3.39, 3.86, 9.33], [2.02, 1.78, 10.53], [3.44, 2.14, 12.84], [2.09, 1.98, 15.15], [3.44, 3.93, 16.44], [0.7, 1.46, 17.56], [2.05, 3.51, 18.73], [2.05, 1.05, 19.9], [3.41, 3.08, 21.07], [0.69, 0.63, 22.2], [2.04, 2.68, 23.42], [3.4, 7.17, 2.35], [2.03, 5.12, 3.56], [4.75, 7.56, 4.7], [3.39, 5.52, 5.87], [3.38, 7.96, 7.02], [2.03, 5.92, 8.21], [4.74, 8.36, 9.34], [3.39, 6.31, 10.54], [3.38, 8.75, 11.6], [4.74, 6.75, 12.9], [3.43, 8.85, 14.18], [3.44, 6.45, 15.32], [4.78, 8.46, 16.45], [2.04, 5.98, 17.56], [3.41, 8.02, 18.75], [3.41, 5.55, 19.9], [4.77, 7.59, 21.07], [2.04, 5.14, 22.2], [3.4, 7.18, 23.42], [4.76, 2.66, 2.35], [3.39, 0.61, 3.56], [6.1, 3.06, 4.71], [4.75, 1.01, 5.87], [4.74, 3.46, 7.04], [3.39, 1.4, 8.19], [6.08, 3.86, 9.36], [4.75, 1.81, 10.56], [4.71, 4.26, 11.76], [6.14, 2.27, 12.9], [3.06, 4.43, 13.93], [4.77, 1.9, 15.22], [6.12, 3.92, 16.42], [3.41, 1.48, 17.58], [4.78, 3.51, 18.74], [4.77, 1.05, 19.9], [6.13, 3.08, 21.07], [3.4, 0.63, 22.21], [4.76, 2.67, 23.42], [6.12, 7.17, 2.35], [4.75, 5.12, 3.56], [7.47, 7.56, 4.7], [6.11, 5.51, 5.87], [6.1, 7.97, 7.02], [4.75, 5.92, 8.2], [7.45, 8.36, 9.33], [6.09, 6.3, 10.57], [6.1, 8.76, 11.6], [7.46, 6.74, 12.9], [6.13, 8.84, 14.18], [6.14, 6.35, 15.23], [7.49, 8.42, 16.43], [4.79, 5.98, 17.56], [6.14, 8.01, 18.75], [6.13, 5.55, 19.89], [7.5, 7.6, 21.05], [4.77, 5.14, 22.2], [6.12, 7.18, 23.42], [7.48, 2.66, 2.34], [6.11, 0.61, 3.56], [8.82, 3.06, 4.7], [7.47, 1.01, 5.87], [7.46, 3.46, 7.03], [6.1, 1.41, 8.2], [8.82, 3.86, 9.35], [7.45, 1.81, 10.55], [7.44, 4.27, 11.62], [8.85, 2.24, 12.9], [7.47, 4.32, 14.19], [7.47, 1.87, 15.22], [8.86, 3.9, 16.43], [6.13, 1.47, 17.58], [7.49, 3.51, 18.74], [7.49, 1.04, 19.9], [8.84, 3.09, 21.05], [6.12, 0.63, 22.2], [7.48, 2.68, 23.42], [8.84, 7.17, 2.34], [7.47, 5.12, 3.56], [10.19, 7.57, 4.7], [8.82, 5.51, 5.87], [8.82, 7.96, 7.02], [7.46, 5.91, 8.2], [10.16, 8.36, 9.31], [8.82, 6.32, 10.54], [8.8, 8.78, 11.6], [10.17, 6.75, 12.88], [8.85, 8.82, 14.17], [8.87, 6.38, 15.21], [10.22, 8.43, 16.42], [7.51, 5.96, 17.56], [8.85, 8.02, 18.74], [8.85, 5.55, 19.89], [10.21, 7.6, 21.06], [7.49, 5.14, 22.2], [8.84, 7.19, 23.42], [10.19, 2.67, 2.35], [8.83, 0.61, 3.56], [11.55, 3.06, 4.7], [10.19, 1.0, 5.87], [10.18, 3.46, 7.02], [8.82, 1.41, 8.2], [11.54, 3.86, 9.33], [10.16, 1.83, 10.53], [10.17, 4.27, 11.6], [11.58, 2.24, 12.93], [10.22, 4.33, 14.17], [10.22, 1.83, 15.22], [11.58, 3.93, 16.43], [8.84, 1.45, 17.56], [10.21, 3.51, 18.74], [10.21, 1.04, 19.89], [11.56, 3.08, 21.07], [8.84, 0.63, 22.21], [10.2, 2.68, 23.42], [1.97, 4.26, 11.63]]}, "run_times": ["search for forms and paths on the learned potential PET-MAD, 12 runs (107 to 154 atoms): 2 to 3,382 s each on 8 vCPUs (AMD EPYC, Intel Xeon).", "search for forms and paths on the learned potential PET-MAD, 2 runs (153 to 155 atoms): 1,363 to 6,303 s each on 16 vCPUs (AMD EPYC).", "force constants on the learned potential PET-MAD, from which DFT's optimiser starts, 9 runs (153 to 154 atoms): 49 to 243 s each on 8 vCPUs (AMD EPYC, Intel Xeon).", "r²SCAN relaxations of forms, paths and saddles in the DFT code, 10 runs (153 to 154 atoms): 24 to 92 s each on one H100.", "r²SCAN single point, with a search for lower electronic states, in the DFT code, 21 runs (107 to 154 atoms): 43 to 86 s each on one H100.", "PBEsol stresses of the perfect crystal, for its lattice, in the DFT code (1 atoms): 5 s on 16 vCPUs (AMD EPYC).", "PBEsol single point, with a search for lower electronic states, in the DFT code, 6 runs (153 to 154 atoms): 25 to 27 s each on one H100.", "RPBE stresses of the perfect crystal, for its lattice, in the DFT code (1 atoms): 5 s on 16 vCPUs (AMD EPYC).", "RPBE single point, with a search for lower electronic states, in the DFT code, 6 runs (153 to 154 atoms): 25 to 37 s each on one H100.", "r²SCAN single point, with a search for lower electronic states, in the DFT code, 2 runs (108 to 154 atoms): 49 to 67 s each on one H200.", "PBEsol single point, with a search for lower electronic states, in the DFT code (154 atoms): 23 s on one H200.", "RPBE single point, with a search for lower electronic states, in the DFT code (154 atoms): 34 s on one H200.", "r²SCAN relaxations of forms, paths and saddles in the DFT code, 5 runs (107 to 108 atoms): 414 to 1,116 s each on 8 vCPUs (AMD EPYC 9755).", "PBEsol single point, with a search for lower electronic states, in the DFT code, 4 runs (107 to 108 atoms): 176 to 230 s each on 8 vCPUs (AMD EPYC, AMD EPYC 9755).", "RPBE single point, with a search for lower electronic states, in the DFT code, 4 runs (107 to 108 atoms): 225 to 348 s each on 8 vCPUs (AMD EPYC, AMD EPYC 9755)."]}